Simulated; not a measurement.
{"series": "OH replaced by F, on hydroxylated bixbyite In₂O₃(111), with 3.4 bridging OH per nm²", "what_changes": "the coverage", "about": "These values are gathered from the members' own records, and the series may have further members that aren't given here. A pair of members is compared in the methods that have both. The methods disagree on it if two put it in opposite orders, each by more than any stated margin, and it's otherwise too close to tell if one is within that margin. Signs are counted likewise. A percentage is null where the mean size is within the margin. Agreement between methods doesn't show that they're right.", "quantities": [{"quantity": "the mean energy of OH(surface) + HF(g) → F(surface) + H₂O(g), in eV", "methods_and_checks": ["r²SCAN+rVV10, on the lowest structures that a search on learned potentials and DFT's relaxations found. A mean or a change counts from the starting surface. RPBE, rev-vdW-DF2 and HSE06 are single points on the r²SCAN+rVV10 structures and lattice, and of those only rev-vdW-DF2 has dispersion. The cell keeps the untreated lattice, so a modified layer can be strained. Energies have no zero-point, thermal or spin–orbit terms, and none is a barrier. These values haven't been checked against measurements."], "members": [{"member": "0.6 per nm², or 1 for each (1×1) cell of the unreconstructed face", "note": "The added atoms lie on the surface, and break none of its back bonds.", "r²SCAN+rVV10": -0.41, "RPBE": -0.49, "rev-vdW-DF2": -0.38, "HSE06": -0.44}, {"member": "1.1 per nm², or 2 for each (1×1) cell of the unreconstructed face", "note": "The added atoms lie on the surface, and break none of its back bonds.", "r²SCAN+rVV10": -0.41, "RPBE": -0.48, "rev-vdW-DF2": -0.37, "HSE06": -0.43}, {"member": "2.3 per nm², or 4 for each (1×1) cell of the unreconstructed face", "note": "The added atoms lie on the surface, and break none of its back bonds.", "r²SCAN+rVV10": -0.36, "RPBE": -0.44, "rev-vdW-DF2": -0.33, "HSE06": -0.39}, {"member": "3.4 per nm², or 6 for each (1×1) cell of the unreconstructed face", "note": "The added atoms lie on the surface, and break none of its back bonds.", "r²SCAN+rVV10": -0.3, "RPBE": -0.37, "rev-vdW-DF2": -0.27, "HSE06": -0.33}], "agreement": {"margin": 0.03, "all methods": {"on_each_member's_sign": {"agree": 4, "disagree": 0}, "on_each_pair's_order": {"agree": 5, "disagree": 0, "too_close_to_tell": 1}}, "RPBE against r²SCAN+rVV10": {"on_each_member's_sign": {"agree": 4, "disagree": 0}, "on_each_pair's_order": {"agree": 5, "disagree": 0, "too_close_to_tell": 1}, "mean_difference": -0.075, "mean_absolute_difference_as_percent_of_the_mean_size": 20.3, "mean_absolute_difference_in_changes_between_members_as_percent_of_their_mean_size": 10.5}, "rev-vdW-DF2 against r²SCAN+rVV10": {"on_each_member's_sign": {"agree": 4, "disagree": 0}, "on_each_pair's_order": {"agree": 5, "disagree": 0, "too_close_to_tell": 1}, "mean_difference": 0.0325, "mean_absolute_difference_as_percent_of_the_mean_size": 8.8, "mean_absolute_difference_in_changes_between_members_as_percent_of_their_mean_size": 7.9}, "HSE06 against r²SCAN+rVV10": {"on_each_member's_sign": {"agree": 4, "disagree": 0}, "on_each_pair's_order": {"agree": 5, "disagree": 0, "too_close_to_tell": 1}, "mean_difference": -0.0275, "mean_absolute_difference_as_percent_of_the_mean_size": 7.4, "mean_absolute_difference_in_changes_between_members_as_percent_of_their_mean_size": 7.9}}}, {"quantity": "the rise of the vacuum level over the slab's inside, in eV", "methods_and_checks": ["r²SCAN+rVV10, on the lowest structures that a search on learned potentials and DFT's relaxations found. A mean or a change counts from the starting surface. RPBE, rev-vdW-DF2 and HSE06 are single points on the r²SCAN+rVV10 structures and lattice, and of those only rev-vdW-DF2 has dispersion. The cell keeps the untreated lattice, so a modified layer can be strained. Energies have no zero-point, thermal or spin–orbit terms, and none is a barrier. These values haven't been checked against measurements."], "members": [{"member": "0.6 per nm², or 1 for each (1×1) cell of the unreconstructed face", "r²SCAN+rVV10": 0.25, "RPBE": 0.24, "rev-vdW-DF2": 0.25, "HSE06": 0.25}, {"member": "1.1 per nm², or 2 for each (1×1) cell of the unreconstructed face", "r²SCAN+rVV10": 0.51, "RPBE": 0.49, "rev-vdW-DF2": 0.5, "HSE06": 0.52}, {"member": "2.3 per nm², or 4 for each (1×1) cell of the unreconstructed face", "r²SCAN+rVV10": 1.02, "RPBE": 0.98, "rev-vdW-DF2": 1.01, "HSE06": 1.04}, {"member": "3.4 per nm², or 6 for each (1×1) cell of the unreconstructed face", "r²SCAN+rVV10": 1.52, "RPBE": 1.46, "rev-vdW-DF2": 1.5, "HSE06": 1.54}], "agreement": {"margin": 0.03, "all methods": {"on_each_member's_sign": {"agree": 4, "disagree": 0}, "on_each_pair's_order": {"agree": 6, "disagree": 0}}, "RPBE against r²SCAN+rVV10": {"on_each_member's_sign": {"agree": 4, "disagree": 0}, "on_each_pair's_order": {"agree": 6, "disagree": 0}, "mean_difference": -0.0325, "mean_absolute_difference_as_percent_of_the_mean_size": 3.9, "mean_absolute_difference_in_changes_between_members_as_percent_of_their_mean_size": 3.9}, "rev-vdW-DF2 against r²SCAN+rVV10": {"on_each_member's_sign": {"agree": 4, "disagree": 0}, "on_each_pair's_order": {"agree": 6, "disagree": 0}, "mean_difference": -0.01, "mean_absolute_difference_as_percent_of_the_mean_size": 1.2, "mean_absolute_difference_in_changes_between_members_as_percent_of_their_mean_size": 1.4}, "HSE06 against r²SCAN+rVV10": {"on_each_member's_sign": {"agree": 4, "disagree": 0}, "on_each_pair's_order": {"agree": 6, "disagree": 0}, "mean_difference": 0.0125, "mean_absolute_difference_as_percent_of_the_mean_size": 1.5, "mean_absolute_difference_in_changes_between_members_as_percent_of_their_mean_size": 1.6}}}, {"quantity": "the energy to take off InF₃(g), in eV", "methods_and_checks": ["r²SCAN+rVV10. Each value is one local removal from the lowest structure that a search found, with ligands from within 5 Å. What stays behind was only relaxed, so a value is an upper bound, and can jump by several eV between members with the atom that was within reach and how well its hole heals. All the methods share those structures, so their agreement doesn't make such a jump a trend in etching. None has been checked against a measurement. RPBE, rev-vdW-DF2 and HSE06 are single points on the r²SCAN+rVV10 structures and lattice, and of those only rev-vdW-DF2 has dispersion. The cell keeps the untreated lattice, so a modified layer can be strained. Energies have no zero-point, thermal or spin–orbit terms, and none is a barrier."], "members": [{"member": "2.3 per nm², or 4 for each (1×1) cell of the unreconstructed face", "note": "Bonds cut: 5 In–O and 7 In–F. It had none of its 3 ligands, and took 3 from other atoms.", "r²SCAN+rVV10": 8.96, "RPBE": 6.51, "rev-vdW-DF2": 7.89, "HSE06": 7.68}, {"member": "3.4 per nm², or 6 for each (1×1) cell of the unreconstructed face", "note": "Bonds cut: 3 In–O and 6 In–F. It had 3 of its 3 ligands already.", "r²SCAN+rVV10": 7.75, "RPBE": 5.03, "rev-vdW-DF2": 6.58, "HSE06": 6.4}], "agreement": {"margin": 0.03, "all methods": {"on_each_member's_sign": {"agree": 2, "disagree": 0}, "on_each_pair's_order": {"agree": 1, "disagree": 0}}, "RPBE against r²SCAN+rVV10": {"on_each_member's_sign": {"agree": 2, "disagree": 0}, "on_each_pair's_order": {"agree": 1, "disagree": 0}, "mean_difference": -2.59, "mean_absolute_difference_as_percent_of_the_mean_size": 30.9, "mean_absolute_difference_in_changes_between_members_as_percent_of_their_mean_size": 22.3}, "rev-vdW-DF2 against r²SCAN+rVV10": {"on_each_member's_sign": {"agree": 2, "disagree": 0}, "on_each_pair's_order": {"agree": 1, "disagree": 0}, "mean_difference": -1.12, "mean_absolute_difference_as_percent_of_the_mean_size": 13.4, "mean_absolute_difference_in_changes_between_members_as_percent_of_their_mean_size": 8.3}, "HSE06 against r²SCAN+rVV10": {"on_each_member's_sign": {"agree": 2, "disagree": 0}, "on_each_pair's_order": {"agree": 1, "disagree": 0}, "mean_difference": -1.32, "mean_absolute_difference_as_percent_of_the_mean_size": 15.7, "mean_absolute_difference_in_changes_between_members_as_percent_of_their_mean_size": 5.8}}}]}